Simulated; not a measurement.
{"material": "P4₁32 Mo₃Al₂C(110) on Fd-3m Gd₂Ti₂O₇(110)", "family": "metals on semiconductors and insulators", "design": {"substrate": "Gd2Ti2O7", "film": "Mo3Al2C", "fit": 1}, "method": "One abrupt interface between two stoichiometric slabs in vacuum, at 0 K, with the film strained to the substrate. Indices are on the axes of each space group's standard setting. Each crystal was relaxed beforehand in r²SCAN+rVV10 in VASP. The learned potential PET-MAD ranked its faces and endings, and with D3 chose the arrangement, and but for magnetic metals and some other magnets set the film's thinning and inner displacements and each slab's far face, which DFT holds as they are. r²SCAN+rVV10 in our DFT code (PAW, 480 eV, dipole correction) relaxed up to 6 Å on each side of the interface, and the same atoms of each slab alone, for up to three pairs of endings. The values are those of the pair with the highest work of separation less the cost of its two cuts, which is the potential's less what the bare slabs gain in DFT. Band edges are those of the unstrained bulk crystals in HSE06, plus any spin–orbit shift from r²SCAN in VASP, lined up by the atoms' potentials in each slab's middle, and followed to the interface along any field there.", "check_against_measurements": {"summary": "The barriers were compared with published measurements on 249 pairs, whatever face was measured and with a pair's two barriers related by its measured gap, and were 0.45 eV off for electrons and 0.53 for holes (root mean square), with the largest misses on wide gaps. Their differences between two substrates under one metal beat predicting none, though for electrons only narrowly without the gaps of over 5 eV, but those between two metals on one substrate didn't: they were 0.44 eV off against 0.38, though 70% of those measured at 0.2 eV or more had the right sign. The works were compared with those of 62 pairs, mostly from liquid drops on ceramics or glass and then raised by 28% (the median by which the solid metals' calculated surface energies exceed their liquids' measured surface tensions), and were 0.76 J/m² too high on average, most of all on nitrides, SiC and diamond, and their differences were worse than predicting none (1.04 against 0.54 J/m²). The dipole is unchecked. Where two metals' barriers were calculated to differ by 0.65 eV or more, the measured difference was typically a third of that, so a ranking of metals is the calculation's, and may not hold in real contacts. The 25 electron barriers that were calculated at 0.6 eV or less, with 1.5 eV or more for holes, were 0.5 eV too low on average. About a fifth of the library was added after this comparison: most of its magnets, ordered alloys and semimetals, every crystal of over 24 atoms, and those with Pr, Nd or a noble gas. Eleven electron barriers with those metals, seven of them Cr's, were then 0.77 eV off, or 0.43 without Cr on BN, which was 2.2 eV too low. Three more were stopped unfinished.", "properties": {"electron barrier": {"bar": "missed, with an error in a change of substrate of 0.63 eV, against a bar of 0.40 and 1.31 for predicting no change", "least_change_taken_as_resolved": "0.65 eV"}, "hole barrier": {"bar": "missed, with an error in a change of substrate of 0.80 eV, against a bar of 0.40 and 1.71 for predicting no change", "least_change_taken_as_resolved": "0.8 eV"}}, "failed": {"a barrier's change between two metals on one substrate": "an error of 0.44 eV, against a bar of 0.40 and 0.38 for predicting no change", "work of separation": "an error in a change of 1.04 J/m², against a bar of 0.45 and 0.54 for predicting no change"}}, "known_limit": "Against measurements of liquid metals on crystals with a gap, this method's works of separation did worse than predicting no change. They are those of ideal, clean faces, and can be many times the measured ones, above all on diamond, SiC and nitrides. Where our DFT code holds a lanthanide's 4f shell in the core, it uses pslibrary's PAW files with an added f projector. That projector was set by agreement with VASP, so a repeat in VASP isn't wholly independent.", "warnings": ["The 4f electrons of Gd are held in the core, as for a trivalent atom, by pslibrary's PAW files with an added f projector that was set by agreement with VASP.", "Nothing tests how far the two crystals would react in time, or whether this interface could be grown. Other faces, endings or oxygen contents can give very different values."], "caution": "Some of these results are doubtful; see the notes after them.", "substrate": {"formula": "Gd2Ti2O7", "space_group": "Fd-3m", "lattice_lengths_A": [10.132, 10.132, 10.132], "face": "(110)", "cells_in_the_ending": 1, "outer_planes_before_relaxing": "O₂, GdTi at 0.3 Å, O₂ at 0.7 Å, Gd₂Ti₂O₆ at 2.1 Å (the cut goes through a plane of O₄, and leaves it partly filled, with O₂)", "on_the_relaxed_bare_face": "each element's outermost atom lies at a depth of 0.0 Å for O, 0.3 Å for Gd and 0.4 Å for Ti", "hse06_gap_eV": 4.49, "r2scan_rvv10_gap_without_spin_orbit_coupling_eV": 3.29, "spin_orbit_coupling_included": true, "bare_ionisation_energy_eV": 6.95, "bare_electron_affinity_eV": 2.46}, "film": {"formula": "Mo3Al2C", "space_group": "P4_132", "lattice_lengths_A": [6.846, 6.846, 6.846], "face": "(110)", "cells_in_the_ending": 1, "outer_planes_before_relaxing": "Mo₂Al₂, Mo₂Al₂ at 1.0 Å, Al₂C at 1.8 Å, Mo₂ at 2.1 Å", "on_the_relaxed_bare_face": "each element's outermost atom lies at a depth of 0.0 Å for Al, 0.8 Å for Mo and 2.5 Å for C", "note": "The lattice lengths are the unstrained crystal's, and the bare levels the strained film's.", "bare_work_function_eV": 4.34}, "fit": "1 cell of Mo₃Al₂C(110) on 1 of Gd₂Ti₂O₇(110), with [001] along [1-10], in 72.6 Å² and 204 atoms; the film is strained by +4.7% and +4.7% in the plane and −3.2% along its normal", "values": {"electron_barrier_eV": 0.62, "hole_barrier_eV": 3.87, "work_of_separation_J_per_m2": 1.58, "shortest_distance_across_A": 1.8, "interface_dipole_eV": 1.27}, "standard_errors": {}, "definitions": {"electron_barrier_eV": "The substrate's conduction edge less the Fermi level.", "hole_barrier_eV": "The Fermi level less the substrate's valence edge.", "work_of_separation_J_per_m2": "The energy to part the interface into two relaxed slabs, with the film still strained.", "shortest_distance_across_A": "The shortest distance between an atom of the substrate and one of the film.", "interface_dipole_eV": "How far joining raises the film's levels against the substrate's, from where a common vacuum level puts them."}, "search": ["the learned potential PET-MAD, with D3's dispersion, relaxed 48 placings of 3 pairs of endings, and has a work of separation of 1.86 J/m² for this one", "Gd₂Ti₂O₇ ends, before relaxing and in one cell of its face, in O₂, GdTi at 0.3 Å, O₂ at 0.7 Å, Gd₂Ti₂O₆ at 2.1 Å (the cut goes through a plane of O₄, and leaves it partly filled, with O₂)", "Mo₃Al₂C ends, before relaxing and in one cell of its face, in Mo₂Al₂, Mo₂Al₂ at 1.0 Å, Al₂C at 1.8 Å, Mo₂ at 2.1 Å", "Mo₃Al₂C is chiral, and the search may have laid it in either hand", "the potential has no spin, and was given Y in place of Gd"], "other_endings": ["in the same DFT with Mo₃Al₂C ending in Mo₂Al₂, Al₂C at 0.8 Å, Mo₂ at 1.2 Å, Mo at 1.6 Å, which ranks 0.06 J/m² behind: electron barrier 0.52 eV, hole barrier 3.97 eV, dipole +1.40 eV and work of separation 1.34 J/m², with a bare work function of 4.37 eV for Mo₃Al₂C and Al–O nearest across (its joined cell's furthest atom, of O, moved 0.63 Å; less sure, for charge in r²SCAN's own bands)", "in the same DFT with Mo₃Al₂C ending in Al₂C, Mo₂ at 0.4 Å, Mo at 0.7 Å, Mo₂C₂ at 1.2 Å, which ranks 0.19 J/m² behind: electron barrier 0.53 eV, hole barrier 3.97 eV, dipole +1.49 eV and work of separation 1.40 J/m², with a bare work function of 4.47 eV for Mo₃Al₂C and Al–O nearest across (its joined cell's furthest atom, of Al, moved 0.97 Å; less sure, for charge in r²SCAN's own bands and the start of a reaction or of mixing)"], "bonding": "shortest distance across 1.80 Å (Al–O, the film's atom first); contacts within 1.17 times their covalent radii and 0.7 Å of both atoms' shortest: Al–O 2.8 per nm² at 1.80–1.94 Å, Mo–O 4.1 per nm² at 1.98–2.30 Å, Mo–Ti 2.8 per nm² at 2.86–3.15 Å, Al–Gd 2.8 per nm² at 3.04–3.61 Å", "structure": {"cell_A": [[7.165, 0.0, 0.0], [0.0, 10.132, 0.0], [0.0, 0.0, 50.4]], "symbols": "O O Gd Ti O O Gd Gd Ti Ti O O O O O O O O O O Gd Gd Ti Ti O O O O Gd Gd Ti Ti O O O O O O O O O O Gd Gd Ti Ti O O O O Gd Gd Ti Ti O O O O O O O O O O Gd Gd Ti Ti O O O O Gd Gd Ti Ti O O O O O O O O O O Gd Gd Ti Ti O O O O Gd Gd Ti Ti O O O O O O O O O O Gd Gd Ti Ti O O O O Gd Gd Ti Ti O O O O O O O O Gd Ti O O Al Al C Mo Mo Mo Mo Mo C C Mo Mo Mo Al Al C Al Al Mo Mo Mo Mo Al Al Al Al C Mo Mo Mo Mo Mo C C Mo Mo Mo Al Al C Al Al Mo Mo Mo Mo Al Al Al Al C Mo Mo Mo Mo Mo C C Mo Mo Mo Al Al C Al Al Mo Mo Mo Mo Al Al", "substrate_atoms": 132, "positions_from_the_learned_potential_A": [[2.02, 7.67, 7.15], [5.14, 7.67, 7.15], [7.16, 9.12, 7.48], [3.58, 8.65, 7.5], [5.0, 0.04, 7.69], [2.17, 0.04, 7.69], [5.36, 6.44, 9.13], [1.81, 6.44, 9.13], [5.28, 1.11, 9.18], [1.88, 1.1, 9.18], [7.16, 7.86, 9.16], [3.58, 5.24, 9.1], [3.58, 1.97, 9.09], [0.0, 0.84, 8.82], [3.58, 8.11, 9.22], [7.16, 4.92, 9.03], [5.14, 10.13, 10.62], [5.71, 2.63, 10.41], [1.45, 2.63, 10.41], [2.02, 10.12, 10.62], [3.58, 3.73, 10.6], [0.0, 8.75, 11.11], [3.58, 8.81, 11.07], [0.0, 3.93, 10.58], [2.13, 7.63, 11.26], [1.45, 5.11, 11.22], [5.72, 5.11, 11.22], [5.04, 7.63, 11.26], [1.73, 1.42, 12.68], [5.43, 1.41, 12.68], [1.81, 6.25, 12.69], [5.38, 6.26, 12.69], [3.58, 2.61, 12.61], [7.16, 0.07, 12.73], [7.16, 7.16, 12.71], [3.58, 5.59, 12.73], [7.16, 3.01, 12.67], [3.58, 9.74, 12.67], [1.46, 5.07, 14.13], [2.12, 7.6, 14.13], [5.04, 7.6, 14.13], [5.7, 5.07, 14.13], [0.0, 8.87, 14.46], [3.58, 3.8, 14.46], [0.0, 3.8, 14.46], [3.58, 8.87, 14.46], [5.7, 2.53, 14.79], [5.04, 0.0, 14.79], [2.12, 0.0, 14.79], [1.46, 2.53, 14.79], [5.37, 6.33, 16.25], [1.79, 6.33, 16.25], [5.37, 1.27, 16.25], [1.79, 1.27, 16.25], [0.0, 7.6, 16.25], [3.58, 5.07, 16.25], [3.58, 2.07, 16.25], [0.0, 0.47, 16.25], [3.58, 8.07, 16.25], [0.0, 4.6, 16.25], [5.04, 0.0, 17.71], [5.7, 2.53, 17.71], [1.46, 2.53, 17.71], [2.12, 0.0, 17.71], [3.58, 3.8, 18.04], [0.0, 8.87, 18.04], [3.58, 8.87, 18.04], [0.0, 3.8, 18.04], [2.12, 7.6, 18.37], [1.46, 5.07, 18.37], [5.7, 5.07, 18.37], [5.04, 7.6, 18.37], [1.79, 1.27, 19.83], [5.37, 1.27, 19.83], [1.79, 6.33, 19.83], [5.37, 6.33, 19.83], [3.58, 2.53, 19.83], [0.0, 0.0, 19.83], [0.0, 7.13, 19.83], [3.58, 5.53, 19.83], [0.0, 3.0, 19.83], [3.58, 9.66, 19.83], [1.46, 5.07, 21.29], [2.12, 7.6, 21.29], [5.04, 7.6, 21.29], [5.7, 5.07, 21.29], [0.0, 8.87, 21.62], [3.58, 3.8, 21.62], [0.0, 3.8, 21.62], [3.58, 8.87, 21.62], [5.7, 2.53, 21.95], [5.04, 0.0, 21.95], [2.12, 0.0, 21.95], [1.46, 2.53, 21.95], [5.34, 6.41, 23.31], [1.81, 6.41, 23.3], [5.4, 1.22, 23.32], [1.78, 1.21, 23.34], [7.15, 7.64, 23.45], [3.57, 5.11, 23.36], [3.59, 2.08, 23.38], [0.01, 0.5, 23.37], [3.59, 8.07, 23.43], [7.16, 4.66, 23.48], [5.08, 0.0, 24.84], [5.73, 2.54, 24.81], [1.46, 2.55, 24.87], [2.15, 0.03, 24.83], [3.6, 3.65, 24.97], [7.12, 8.81, 25.38], [3.61, 9.03, 25.36], [7.16, 3.71, 25.16], [2.06, 7.71, 25.61], [1.63, 5.05, 25.55], [5.51, 5.04, 25.54], [5.04, 7.66, 25.67], [1.85, 1.29, 26.84], [5.41, 1.33, 26.85], [1.72, 6.34, 26.79], [5.41, 6.23, 26.87], [3.69, 2.77, 26.91], [0.04, 0.13, 26.95], [7.12, 7.02, 27.0], [3.55, 6.1, 27.35], [7.04, 3.13, 26.97], [3.61, 9.96, 26.97], [1.3, 5.18, 28.46], [5.66, 4.95, 28.57], [3.42, 4.22, 28.54], [7.13, 3.61, 28.89], [5.81, 1.98, 29.09], [1.76, 2.63, 28.7], [6.62, 8.28, 43.24], [2.39, 4.18, 43.25], [4.52, 1.17, 42.86], [4.03, 9.16, 42.57], [5.01, 3.34, 42.58], [4.61, 6.27, 42.39], [6.32, 0.63, 42.12], [2.71, 1.72, 42.12], [2.68, 7.57, 42.19], [6.38, 4.9, 42.23], [0.86, 6.26, 41.78], [0.35, 3.3, 41.33], [1.53, 9.17, 41.33], [3.17, 4.24, 40.86], [5.88, 8.24, 40.85], [0.94, 1.17, 41.11], [4.92, 2.44, 40.23], [4.12, 10.06, 40.2], [5.74, 5.41, 40.14], [3.28, 7.0, 40.16], [2.19, 1.9, 39.45], [6.86, 0.42, 39.5], [1.31, 5.01, 39.28], [0.56, 7.48, 39.28], [6.78, 3.17, 38.63], [2.25, 9.31, 38.63], [4.52, 6.23, 38.58], [3.94, 4.1, 38.23], [5.09, 8.38, 38.23], [4.62, 1.21, 37.87], [6.3, 5.73, 37.45], [2.75, 6.76, 37.45], [2.73, 2.37, 37.45], [6.33, 10.01, 37.46], [0.84, 1.22, 37.03], [0.38, 8.35, 36.66], [1.53, 4.11, 36.68], [3.18, 9.32, 36.25], [5.86, 3.15, 36.25], [0.95, 6.22, 36.34], [4.93, 7.5, 35.64], [4.13, 4.99, 35.62], [5.75, 0.29, 35.44], [3.27, 1.98, 35.46], [2.2, 6.99, 34.77], [6.87, 5.41, 34.8], [1.3, 10.04, 34.64], [0.53, 2.43, 34.57], [6.66, 8.26, 33.85], [2.29, 4.23, 33.97], [4.52, 1.16, 33.94], [3.91, 9.15, 33.6], [5.12, 3.3, 33.53], [4.72, 6.28, 33.2], [6.12, 0.69, 32.64], [2.83, 1.67, 32.77], [2.76, 7.37, 32.8], [6.33, 4.91, 32.75], [0.8, 6.25, 32.46], [0.39, 3.26, 32.03], [1.51, 9.16, 32.23], [3.09, 4.34, 31.55], [6.22, 8.08, 31.14], [0.9, 1.09, 31.99], [4.99, 2.46, 30.76], [4.03, 9.84, 30.87], [5.66, 5.23, 30.8], [3.46, 7.16, 30.97], [2.04, 1.49, 30.3], [6.92, 0.56, 30.24], [1.09, 6.22, 29.91], [1.76, 8.91, 29.62]], "relaxed_positions_A": [[2.02, 7.67, 7.15], [5.14, 7.67, 7.15], [7.16, 9.12, 7.48], [3.58, 8.65, 7.5], [5.0, 0.04, 7.69], [2.17, 0.04, 7.69], [5.36, 6.44, 9.13], [1.81, 6.44, 9.13], [5.28, 1.11, 9.18], [1.88, 1.1, 9.18], [7.16, 7.86, 9.16], [3.58, 5.24, 9.1], [3.58, 1.97, 9.09], [0.0, 0.84, 8.82], [3.58, 8.11, 9.22], [7.16, 4.92, 9.03], [5.14, 10.13, 10.62], [5.71, 2.63, 10.41], [1.45, 2.63, 10.41], [2.02, 10.12, 10.62], [3.58, 3.73, 10.6], [0.0, 8.75, 11.11], [3.58, 8.81, 11.07], [0.0, 3.93, 10.58], [2.13, 7.63, 11.26], [1.45, 5.11, 11.22], [5.72, 5.11, 11.22], [5.04, 7.63, 11.26], [1.73, 1.42, 12.68], [5.43, 1.41, 12.68], [1.81, 6.25, 12.69], [5.38, 6.26, 12.69], [3.58, 2.61, 12.61], [7.16, 0.07, 12.73], [7.16, 7.16, 12.71], [3.58, 5.59, 12.73], [7.16, 3.01, 12.67], [3.58, 9.74, 12.67], [1.46, 5.07, 14.13], [2.12, 7.6, 14.13], [5.04, 7.6, 14.13], [5.7, 5.07, 14.13], [0.0, 8.87, 14.46], [3.58, 3.8, 14.46], [0.0, 3.8, 14.46], [3.58, 8.87, 14.46], [5.7, 2.53, 14.79], [5.04, 0.0, 14.79], [2.12, 0.0, 14.79], [1.46, 2.53, 14.79], [5.37, 6.33, 16.25], [1.79, 6.33, 16.25], [5.37, 1.27, 16.25], [1.79, 1.27, 16.25], [0.0, 7.6, 16.25], [3.58, 5.07, 16.25], [3.58, 2.07, 16.25], [0.0, 0.47, 16.25], [3.58, 8.07, 16.25], [0.0, 4.6, 16.25], [5.04, 0.0, 17.71], [5.7, 2.53, 17.71], [1.46, 2.53, 17.71], [2.12, 0.0, 17.71], [3.58, 3.8, 18.04], [0.0, 8.87, 18.04], [3.58, 8.87, 18.04], [0.0, 3.8, 18.04], [2.12, 7.6, 18.37], [1.46, 5.07, 18.37], [5.7, 5.07, 18.37], [5.04, 7.6, 18.37], [1.79, 1.27, 19.83], [5.37, 1.27, 19.83], [1.79, 6.33, 19.83], [5.37, 6.33, 19.83], [3.58, 2.53, 19.83], [0.0, 0.0, 19.83], [0.0, 7.13, 19.83], [3.58, 5.53, 19.83], [0.0, 3.0, 19.83], [3.58, 9.66, 19.83], [1.46, 5.07, 21.29], [2.12, 7.6, 21.29], [5.04, 7.6, 21.29], [5.7, 5.07, 21.29], [0.0, 8.87, 21.62], [3.58, 3.8, 21.62], [0.0, 3.8, 21.62], [3.58, 8.87, 21.62], [5.7, 2.53, 21.95], [5.04, 0.0, 21.95], [2.12, 0.0, 21.95], [1.46, 2.53, 21.95], [5.34, 6.41, 23.4], [1.8, 6.4, 23.36], [5.4, 1.22, 23.36], [1.78, 1.2, 23.39], [7.16, 7.65, 23.46], [3.58, 5.1, 23.39], [3.58, 2.06, 23.39], [0.0, 0.52, 23.36], [3.59, 8.07, 23.4], [7.16, 4.6, 23.44], [5.08, -0.02, 24.83], [5.72, 2.52, 24.83], [1.45, 2.52, 24.9], [2.14, -0.01, 24.82], [3.57, 3.65, 25.04], [7.13, 8.8, 25.42], [3.63, 8.97, 25.37], [7.16, 3.68, 25.22], [2.08, 7.65, 25.59], [1.54, 5.04, 25.54], [5.6, 5.03, 25.53], [5.04, 7.62, 25.63], [1.87, 1.26, 26.95], [5.4, 1.31, 26.89], [1.7, 6.31, 26.81], [5.44, 6.17, 26.92], [3.69, 2.75, 26.98], [0.03, 0.11, 27.0], [7.13, 7.04, 27.0], [3.55, 5.95, 27.19], [7.04, 3.12, 27.01], [3.62, 9.89, 26.95], [1.31, 5.22, 28.52], [5.69, 5.05, 28.55], [3.45, 4.24, 28.63], [7.13, 3.64, 28.98], [5.75, 1.96, 29.15], [1.76, 2.69, 28.73], [6.62, 8.37, 43.3], [2.38, 4.27, 43.3], [4.51, 1.26, 42.91], [4.02, 9.25, 42.62], [5.01, 3.43, 42.64], [4.6, 6.36, 42.45], [6.32, 0.72, 42.18], [2.71, 1.81, 42.17], [2.67, 7.66, 42.25], [6.37, 4.99, 42.28], [0.85, 6.35, 41.84], [0.34, 3.4, 41.39], [1.52, 9.26, 41.39], [3.16, 4.34, 40.92], [5.87, 8.33, 40.91], [0.94, 1.27, 41.17], [4.92, 2.53, 40.28], [4.11, 10.16, 40.26], [5.74, 5.51, 40.2], [3.28, 7.09, 40.21], [2.19, 2.0, 39.51], [6.85, 0.51, 39.55], [1.31, 5.1, 39.34], [0.55, 7.57, 39.33], [6.78, 3.26, 38.69], [2.24, 9.4, 38.69], [4.52, 6.33, 38.64], [3.94, 4.19, 38.29], [5.09, 8.47, 38.29], [4.62, 1.3, 37.93], [6.3, 5.82, 37.51], [2.75, 6.85, 37.5], [2.73, 2.46, 37.51], [6.32, 10.1, 37.51], [0.84, 1.31, 37.09], [0.37, 8.45, 36.72], [1.52, 4.2, 36.73], [3.17, 9.42, 36.31], [5.86, 3.24, 36.31], [0.94, 6.32, 36.4], [4.92, 7.6, 35.69], [4.12, 5.08, 35.68], [5.74, 0.38, 35.5], [3.27, 2.07, 35.52], [2.22, 7.03, 34.83], [6.87, 5.53, 34.85], [1.32, 10.14, 34.68], [0.51, 2.5, 34.61], [6.66, 8.36, 33.93], [2.27, 4.3, 34.05], [4.5, 1.28, 33.99], [3.91, 9.24, 33.68], [5.12, 3.43, 33.55], [4.74, 6.39, 33.24], [6.08, 0.72, 32.67], [2.84, 1.81, 32.75], [2.77, 7.46, 32.86], [6.35, 5.02, 32.79], [0.8, 6.39, 32.5], [0.42, 3.38, 32.08], [1.51, 9.22, 32.27], [3.13, 4.44, 31.65], [6.18, 8.15, 31.24], [0.88, 1.19, 32.14], [5.05, 2.56, 30.86], [4.0, 9.93, 31.02], [5.63, 5.21, 30.84], [3.46, 7.26, 31.03], [1.9, 1.5, 30.31], [6.91, 0.61, 30.27], [1.16, 6.26, 29.98], [1.87, 9.0, 29.65]], "largest_force_eV_per_A": 0.015}, "notes_on_the_results": {"warnings": ["Gd₂Ti₂O₇'s bare levels, and so the dipole, are those of its partly filled plane, and may be far from a real surface's. So may the line-up, where the crystals hardly bond.", "The joined cell has rearranged, moving an atom of Al in Mo₃Al₂C by 2.0 Å, and another search could end elsewhere.", "Alone, the slab of Mo₃Al₂C has rearranged, moving an atom of Al by 2.2 Å, much as in the joined cell. Its bare levels are that slab's, and the work is measured against it."]}, "run_times": ["structure search with the learned potential PET-MAD and D3 (204 atoms): 1,095 s on 16 vCPUs (AMD EPYC).", "r²SCAN+rVV10 potentials and edges of a bulk crystal in our DFT code (22 atoms): 9 s on 16 vCPUs (AMD EPYC).", "HSE06 band edges of a bulk crystal in our DFT code (22 atoms): 91 s on 60 vCPUs (AMD EPYC).", "r²SCAN+rVV10 relaxation of a slab in our DFT code, 10 runs (132 to 204 atoms): 854 to 12,157 s each on 16 vCPUs (AMD EPYC, Intel Xeon).", "r²SCAN+rVV10 single point of a slab in our DFT code, 3 runs (204 atoms): 1,707 to 5,619 s each on 60 vCPUs (AMD EPYC, Intel Xeon).", "r²SCAN+rVV10 single point of a slab in our DFT code (132 atoms): 787 s on 16 vCPUs (AMD EPYC).", "r²SCAN+rVV10 relaxation of a slab in our DFT code, 3 runs (72 atoms): 95 to 125 s each on 16 vCPUs (Intel Xeon).", "r²SCAN+rVV10 single point of a slab in our DFT code, 3 runs (72 atoms): 141 to 253 s each on 16 vCPUs (Intel Xeon)."]}